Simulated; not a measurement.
{"series": "Ordered monolayers: O–H* + R–SiMe₂(NMe₂) → O–SiMe₂R* + HNMe₂; hydroxylated monoclinic ZrO₂(-111), with 4.5 bridging OH per nm²; 2.25 molecules per nm²", "what_changes": "the tail", "about": "These values are gathered from the members' own records, and the series may have further members that aren't given here. A pair of members is compared in the methods that have both. The methods disagree on it if two put it in opposite orders, each by more than any stated margin, and it's otherwise too close to tell if one is within that margin. Signs are counted likewise. A percentage is null where the mean size is within the margin. Agreement between methods doesn't show that they're right.", "quantities": [{"quantity": "the energy of the equation, per molecule, in eV", "methods_and_checks": ["Plane-wave PAW DFT in VASP 6.6.1, at 0 K with no vibrations. rev-vdW-DF2 relaxed the structures, and r²SCAN+rVV10, optB88-vdW and BEEF-vdW are single points on those. These calculations missed our marks against measured monolayers, as their changes of work function are off by 69 to 87%, mostly too negative, and their energies are unchecked. A second, harder search of 55 random layers found a packing over 0.1 eV lower for 3 of them, by up to 0.3 eV (16%). It moved their changes of work function, which depend strongly on the packing, by about 0.14 eV (12%) on average, and by up to 1.6 eV."], "members": [{"member": "R = butyl", "note": "One of the face's O has moved by 2.1 Å under the layer, and the values include that change of the face.", "rev-vdW-DF2": -1.12, "r²SCAN+rVV10": -1.22, "optB88-vdW": -1.38, "BEEF-vdW": -1.03}, {"member": "R = phenyl", "rev-vdW-DF2": -1.19, "r²SCAN+rVV10": -1.34, "optB88-vdW": -1.45, "BEEF-vdW": -0.97}, {"member": "R = octyl", "note": "One of the face's O has moved by 1.9 Å under the layer, and the values include that change of the face.", "rev-vdW-DF2": -1.44, "r²SCAN+rVV10": -1.51, "optB88-vdW": -1.81, "BEEF-vdW": -1.4}, {"member": "R = 1H,1H,2H,2H-perfluorodecyl", "rev-vdW-DF2": -1.46, "r²SCAN+rVV10": -1.69, "optB88-vdW": -2.0, "BEEF-vdW": -1.6}, {"member": "R = dodecyl", "note": "One of the face's O has moved by 2.0 Å under the layer, and the values include that change of the face.", "rev-vdW-DF2": -1.73, "r²SCAN+rVV10": -1.81, "optB88-vdW": -2.25, "BEEF-vdW": -1.65}, {"member": "R = octadecyl", "note": "One of the face's O has moved by 1.9 Å under the layer, and the values include that change of the face.", "rev-vdW-DF2": -2.31, "r²SCAN+rVV10": -2.39, "optB88-vdW": -3.04, "BEEF-vdW": -2.08}], "agreement": {"margin": 0.1, "all methods": {"on_each_member's_sign": {"agree": 6, "disagree": 0}, "on_each_pair's_order": {"agree": 12, "disagree": 0, "too_close_to_tell": 3}}, "r²SCAN+rVV10 against rev-vdW-DF2": {"on_each_member's_sign": {"agree": 6, "disagree": 0}, "on_each_pair's_order": {"agree": 13, "disagree": 0, "too_close_to_tell": 2}, "mean_difference": -0.118, "mean_absolute_difference_as_percent_of_the_mean_size": 7.7, "mean_absolute_difference_in_changes_between_members_as_percent_of_their_mean_size": 13.6}, "optB88-vdW against rev-vdW-DF2": {"on_each_member's_sign": {"agree": 6, "disagree": 0}, "on_each_pair's_order": {"agree": 13, "disagree": 0, "too_close_to_tell": 2}, "mean_difference": -0.447, "mean_absolute_difference_as_percent_of_the_mean_size": 29.0, "mean_absolute_difference_in_changes_between_members_as_percent_of_their_mean_size": 44.0}, "BEEF-vdW against rev-vdW-DF2": {"on_each_member's_sign": {"agree": 6, "disagree": 0}, "on_each_pair's_order": {"agree": 12, "disagree": 0, "too_close_to_tell": 3}, "mean_difference": 0.0867, "mean_absolute_difference_as_percent_of_the_mean_size": 8.6, "mean_absolute_difference_in_changes_between_members_as_percent_of_their_mean_size": 31.6}}}, {"quantity": "the change of work function, in eV", "methods_and_checks": ["Plane-wave PAW DFT in VASP 6.6.1, at 0 K with no vibrations. rev-vdW-DF2 relaxed the structures, and r²SCAN+rVV10, optB88-vdW and BEEF-vdW are single points on those. These calculations missed our marks against measured monolayers, as their changes of work function are off by 69 to 87%, mostly too negative, and their energies are unchecked. A second, harder search of 55 random layers found a packing over 0.1 eV lower for 3 of them, by up to 0.3 eV (16%). It moved their changes of work function, which depend strongly on the packing, by about 0.14 eV (12%) on average, and by up to 1.6 eV."], "members": [{"member": "R = butyl", "note": "One of the face's O has moved by 2.1 Å under the layer, and the values include that change of the face.", "rev-vdW-DF2": 0.12, "r²SCAN+rVV10": 0.17, "optB88-vdW": 0.13, "BEEF-vdW": 0.15}, {"member": "R = phenyl", "rev-vdW-DF2": -0.47, "r²SCAN+rVV10": -0.46, "optB88-vdW": -0.47, "BEEF-vdW": -0.45}, {"member": "R = octyl", "note": "One of the face's O has moved by 1.9 Å under the layer, and the values include that change of the face.", "rev-vdW-DF2": 0.15, "r²SCAN+rVV10": 0.2, "optB88-vdW": 0.16, "BEEF-vdW": 0.18}, {"member": "R = 1H,1H,2H,2H-perfluorodecyl", "rev-vdW-DF2": 0.34, "r²SCAN+rVV10": 0.37, "optB88-vdW": 0.34, "BEEF-vdW": 0.37}, {"member": "R = dodecyl", "note": "One of the face's O has moved by 2.0 Å under the layer, and the values include that change of the face.", "rev-vdW-DF2": 0.13, "r²SCAN+rVV10": 0.18, "optB88-vdW": 0.14, "BEEF-vdW": 0.16}, {"member": "R = octadecyl", "note": "One of the face's O has moved by 1.9 Å under the layer, and the values include that change of the face.", "rev-vdW-DF2": 0.12, "r²SCAN+rVV10": 0.16, "optB88-vdW": 0.12, "BEEF-vdW": 0.15}], "agreement": {"margin": 0.3, "all methods": {"on_each_member's_sign": {"agree": 2, "disagree": 0, "too_close_to_tell": 4}, "on_each_pair's_order": {"agree": 5, "disagree": 0, "too_close_to_tell": 10}}, "r²SCAN+rVV10 against rev-vdW-DF2": {"on_each_member's_sign": {"agree": 2, "disagree": 0, "too_close_to_tell": 4}, "on_each_pair's_order": {"agree": 5, "disagree": 0, "too_close_to_tell": 10}, "mean_difference": 0.0383, "mean_absolute_difference_as_percent_of_the_mean_size": null, "mean_absolute_difference_in_changes_between_members_as_percent_of_their_mean_size": null}, "optB88-vdW against rev-vdW-DF2": {"on_each_member's_sign": {"agree": 2, "disagree": 0, "too_close_to_tell": 4}, "on_each_pair's_order": {"agree": 5, "disagree": 0, "too_close_to_tell": 10}, "mean_difference": 0.005, "mean_absolute_difference_as_percent_of_the_mean_size": null, "mean_absolute_difference_in_changes_between_members_as_percent_of_their_mean_size": null}, "BEEF-vdW against rev-vdW-DF2": {"on_each_member's_sign": {"agree": 2, "disagree": 0, "too_close_to_tell": 4}, "on_each_pair's_order": {"agree": 5, "disagree": 0, "too_close_to_tell": 10}, "mean_difference": 0.0283, "mean_absolute_difference_as_percent_of_the_mean_size": null, "mean_absolute_difference_in_changes_between_members_as_percent_of_their_mean_size": null}}}]}